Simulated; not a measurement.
{"series": "Thermal ALD on tetragonal WSi₂(112) with SiH4 and then H2", "what_changes": "the metal's precursor", "about": "These values are gathered from the members' own records, and the series may have further members that aren't given here. A pair of members is compared in the methods that have both. The methods disagree on it if two put it in opposite orders, each by more than any stated margin, and it's otherwise too close to tell if one is within that margin. Signs are counted likewise. A percentage is null where the mean size is within the margin. Agreement between methods doesn't show that they're right.", "quantities": [{"quantity": "the lowest temperature at which the film grows, limited or not, in K", "methods_and_checks": ["Our own mean-field simulations of thermal ALD on one face of the film, every 25 °C from 50 to 650 °C, with rate constants from plane-wave DFT: rev-vdW-DF2's structures and vibrations, and each functional's single points. Doses are 10 Pa of the precursor for 2 s and 100 Pa of each co-reactant for 10 s. optB88-vdW is close kin to rev-vdW-DF2, and RPBE has no dispersion, which can give a molecule a false barrier to landing. The model has only the film's own surface and buries free carbon only where a quantity says so, so it can miss the decomposition that ends a real window. It assumes that by-products never return, so that an uphill cycle can run, that a dose of Si or B limits itself, and that just one layer of a compound film can react in a cycle, and mixes freely. It also assumes that H and a co-reactant's own species don't crowd the precursor's, though in DFT's layers they do. Many windows rest on that, so a note gives rev-vdW-DF2's value with shared crowding where it differs. Each cycle has its own list of steps, whose choice can change a carbon-bearing precursor's growth hundreds of times, and decide whether there is any. A full layer can jam, since a step's products need their whole size in it, which can give a false lack of growth. Growth can be very sensitive to those sizes: making one residue 7% smaller cut one cycle's a hundredfold, and giving fragments that differ only in H their own sizes, in place of one, moved some onsets by over 200 K, in several functionals alike. Growth counts as the film's where it's near its composition, the precursor doesn't go on depositing with its residues, and no one foreign solid stays favoured, with over one atom a nm² of its foreign elements on the face, through all the doses (in unlimited growth, the precursor's) of the last cycle, or of most of the last ones where they swing. One usually is after some dose, so a real film may be impure. Growth doesn't count as self-limited where a longer dose of the precursor, or of a co-reactant with Al or Zn, was found to raise the deposit steeply, to several layers. All four functionals put every checked deposition from a halide, a carbonyl or RuO4 too far uphill, by about half of its enthalpy's mean size, so a lack of growth, or etching, may be false even where they agree. This model missed our pass mark against published processes (70% of each outcome right, and temperatures within 50 K, better than guessing their median and 75% in order). So did an earlier version, whose cases guided its changes. It ran at its own doses, on flat faces, and is fitted to no case, but wasn't built blind to any. Growth counted, self-limited or not, at any temperature that the paper tried, unless one foreign solid stayed favoured. The figures are rev-vdW-DF2's. Its new cases are too few for a pass. Of 6 processes that grew the metal, it grew it in 3, but all of those are just old cases with one more dose. In 6 that grew an oxide or a nitride, it grew no metal, but nothing else either. For 7 precursors, its temperatures of decomposition were a mean 219 K from the published ones (42% of the absolute temperature; +162 K with its sign), or 120 K (23%; +40 K) if their carbon can become graphite, against 85 K for guessing their median. Many of the published ones are only upper bounds, and one is disputed. On the old cases, which are no test of the changes, it grew the metal in 19 of the 24 that did (RPBE in 4, and rev-vdW-DF2 in 2 if every adsorbate crowds every other), and wrongly in 3 of the 11 that didn't. It was off by 78 K (16%; +58 K) in 18 lowest reported temperatures of growth, against 47 K for guessing, and by 267 K (50%; +255 K) in 8 of decomposition, or 126 K (24%; +37 K) with graphite, against 86 K. Temperatures outside 50 to 650 °C count as those ends, and without graphite 9 of the 15 precursors didn't decompose below 650 °C. Most of the processes that grew the metal burn the ligands of Ru, Rh or Ir, and none confirms the model's growth from a chloride, or of a silicide or an aluminide. The model also missed our pass mark on published processes for Co, Cu, Ni, Pt, W and four nitrides, with no silicide or aluminide among them. They were listed beforehand, but the model was then changed after runs on closely related cycles, and a few weren't calculated. In rev-vdW-DF2 it grew the metal in 13 of 15 that did (7 if every adsorbate crowds every other, and 4 in RPBE), though two of those were only a Cu precursor's own decomposition. The count stayed at 13 until more of nitrogen's steps were added, which made it 14, but that came after these results had been seen, so the gain is no test. It grew the metal in just 2 of 12 more that had been set aside as poorer tests. It grew a conducting nitride in 2 of 10 that did, and only from 450 °C. Of 28 that gave an oxide, another nitride or nothing, it wrongly grew the conductor in 11 (4 with that crowding), and nothing in 14. With O₂ or O₃ as the only co-reactant, all 12 processes of Co, Cu, Ni and W really gave oxides, but it gave the metal in 7. It was off by a mean 122 K (23% of the absolute temperature; +89 K with its sign) in 11 lowest reported temperatures of growth, most of all on the nitrides, against 79 K for guessing their median. In 11 temperatures of decomposition, many only bounds and none on Cu or Ni, it was off by 264 K (51%; +264 K), or 135 K (26%; +84 K) with graphite, against 66 K. Those figures count as 650 °C the 2 that didn't grow below that, and the 7 that didn't decompose (1 with graphite)."], "members": [{"member": "W((CH3)3CN)2(N(CH3)2)2", "note": "None up to 923 K in rev-vdW-DF2, r²SCAN+rVV10, optB88-vdW and RPBE. The cycles already deposit from 798 K in rev-vdW-DF2 (solid Si3N4), 698 K in r²SCAN+rVV10 (solid Si3N4) and 848 K in optB88-vdW (solid Si3N4), and only the favouring of that solid keeps this from counting. How much of it would form wasn't calculated. Any metal from the precursor by itself grows at this compound face's rates, though it would soon cover the face, so such growth may be false. The precursor's carbon has no sink in the model's main runs, so any that stays shuts the face, and limits the growth by assumption. A lack of deposition by the precursor alone, or a window's upper end, is therefore no sign that it's stable. In the other limit, if its carbon can also become graphite with no barrier, which may be too easy, the precursor alone first goes on depositing at 600 °C in rev-vdW-DF2. Only bare C atoms and chains become graphite, so any other fragments can jam the face, and delay that by over 100 K. Near or below the simulated amounts of N* and Si*, DFT's layers rebuild the face or react, so their saturation is unsure, and a real face may go on reacting."}, {"member": "W(C6H6)2", "note": "None up to 923 K in rev-vdW-DF2, r²SCAN+rVV10, optB88-vdW and RPBE. The cycles already deposit from 798 K in rev-vdW-DF2 (solid SiC), 873 K in r²SCAN+rVV10 (solid SiC) and 848 K in optB88-vdW (solid SiC), and only the favouring of that solid keeps this from counting. How much of it would form wasn't calculated. The precursor's carbon has no sink in the model's main runs, so any that stays shuts the face, and limits the growth by assumption. A lack of deposition by the precursor alone, or a window's upper end, is therefore no sign that it's stable. In the other limit, if its carbon can also become graphite with no barrier, which may be too easy, the precursor alone first goes on depositing at 650 °C in rev-vdW-DF2. Only bare C atoms and chains become graphite, so any other fragments can jam the face, and delay that by over 100 K. Near or below the simulated amounts of Si*, DFT's layers rebuild the face or react, so their saturation is unsure, and a real face may go on reacting."}, {"member": "W(CH3)6", "note": "None up to 923 K in rev-vdW-DF2, r²SCAN+rVV10, optB88-vdW and RPBE. The cycles already deposit from 548 K in rev-vdW-DF2 (solid C), 523 K in r²SCAN+rVV10 (solid C) and 573 K in optB88-vdW (solid C), and only the favouring of that solid keeps this from counting. How much of it would form wasn't calculated. Any metal from the precursor by itself grows at this compound face's rates, though it would soon cover the face, so such growth may be false. The precursor's carbon has no sink in the model's main runs, so any that stays shuts the face, and limits the growth by assumption. A lack of deposition by the precursor alone, or a window's upper end, is therefore no sign that it's stable. In the other limit, if its carbon can also become graphite with no barrier, which may be too easy, the precursor alone first goes on depositing at 275 °C in rev-vdW-DF2. Only bare C atoms and chains become graphite, so any other fragments can jam the face, and delay that by over 100 K. Near or below the simulated amounts of CHC* and Si*, DFT's layers rebuild the face or react, so their saturation is unsure, and a real face may go on reacting."}, {"member": "W(CO)6", "note": "None up to 923 K in RPBE. With shared crowding, none. The cycles already deposit from 498 K in rev-vdW-DF2 (solid SiC), 548 K in r²SCAN+rVV10 (solid SiC) and 498 K in optB88-vdW (solid SiC), and only the favouring of that solid keeps this from counting. How much of it would form wasn't calculated. Any metal from the precursor by itself grows at this compound face's rates, though it would soon cover the face, so such growth may be false. The precursor's carbon has no sink in the model's main runs, so any that stays shuts the face, and limits the growth by assumption. A lack of deposition by the precursor alone, or a window's upper end, is therefore no sign that it's stable. In the other limit, if its carbon can also become graphite with no barrier, which may be too easy, the precursor alone first goes on depositing at 250 °C in rev-vdW-DF2. Only bare C atoms and chains become graphite, so any other fragments can jam the face, and delay that by over 100 K. Near or below the simulated amounts of Si*, DFT's layers rebuild the face or react, so their saturation is unsure, and a real face may go on reacting.", "rev-vdW-DF2": 673.0, "r²SCAN+rVV10": 873.0, "optB88-vdW": 698.0}, {"member": "WBr5", "note": "None up to 923 K in RPBE. With shared crowding, 923 K. Any metal from the precursor by itself grows at this compound face's rates, though it would soon cover the face, so such growth may be false. WBr4 (which is assumed to be as volatile as WCl4) leaves as fast as its vapour pressure in the model allows at 150 °C in rev-vdW-DF2; 200 °C in optB88-vdW. That rate is an upper bound, and the pressure can be several powers of ten off, so any etching, onset or end of growth there is unsure. Whether the film grows up to 400 °C in rev-vdW-DF2 is reversed if a metal atom can join or leave the film with one halogen, as at a kink. In rev-vdW-DF2 at 275 to 400 °C a dose converts or removes nearly all of the main solid in the one layer within reach, so with a deeper reach it might go on. Near or below the simulated amounts of Br* and Si*, DFT's layers rebuild the face or react, so their saturation is unsure, and a real face may go on reacting.", "rev-vdW-DF2": 548.0, "r²SCAN+rVV10": 623.0, "optB88-vdW": 573.0}, {"member": "WCl5", "note": "With shared crowding, none. At 375 °C rev-vdW-DF2 favours solid WCl3 after WCl5, by 0.11 eV an atom. The model keeps such atoms on top, for another dose to remove, so a real film may be less pure, or that solid. WCl4 leaves as fast as its vapour pressure in the model allows at 125 to 150 °C in rev-vdW-DF2; 75 °C in r²SCAN+rVV10; 175 °C in optB88-vdW. That rate is an upper bound, and the pressure can be several powers of ten off, so any etching, onset or end of growth there is unsure. Up to 400 °C the film is etched as WCl4 in only some functionals (375 to 400 °C in RPBE), so that may be their error. Whether the film grows up to 400 °C in rev-vdW-DF2 is reversed if a metal atom can join or leave the film with one halogen, as at a kink. In rev-vdW-DF2 at 275 to 400 °C a dose converts or removes nearly all of the main solid in the one layer within reach, so with a deeper reach it might go on. Near or below the simulated amounts of Cl* and Si*, DFT's layers rebuild the face or react, so their saturation is unsure, and a real face may go on reacting.", "rev-vdW-DF2": 598.0, "r²SCAN+rVV10": 673.0, "optB88-vdW": 598.0, "RPBE": 898.0}, {"member": "WCl6", "note": "None up to 923 K in RPBE. With shared crowding, none. At 375 °C rev-vdW-DF2 favours solid WCl3 after WCl6, by 0.11 eV an atom. The model keeps such atoms on top, for another dose to remove, so a real film may be less pure, or that solid. Up to 400 °C the film is etched as WCl5 in only some functionals (325 °C in RPBE), so that may be their error. Up to 400 °C the film is etched as WCl4 in only some functionals (350 to 400 °C in RPBE), so that may be their error. Whether the film grows up to 400 °C in rev-vdW-DF2 is reversed if a metal atom can join or leave the film with one halogen, as at a kink. In rev-vdW-DF2 at 250 to 400 °C a dose converts or removes nearly all of the main solid in the one layer within reach, so with a deeper reach it might go on. Near or below the simulated amounts of Cl* and Si*, DFT's layers rebuild the face or react, so their saturation is unsure, and a real face may go on reacting.", "rev-vdW-DF2": 623.0, "r²SCAN+rVV10": 698.0, "optB88-vdW": 648.0}, {"member": "WF6", "note": "With shared crowding, none. At 275 °C in rev-vdW-DF2 the cycles don't settle, but swing, and their mean is given. Such swings need the model's uniform layer, and may not be real. In rev-vdW-DF2 at 300 to 400 °C a dose converts or removes nearly all of the main solid in the one layer within reach, so with a deeper reach it might go on. Near or below the simulated amounts of F* and Si*, DFT's layers rebuild the face or react, so their saturation is unsure, and a real face may go on reacting.", "rev-vdW-DF2": 598.0, "r²SCAN+rVV10": 623.0, "optB88-vdW": 623.0, "RPBE": 898.0}, {"member": "WO2Cl2", "note": "None up to 923 K in r²SCAN+rVV10 and RPBE. The cycles already deposit from 848 K in rev-vdW-DF2 (solid SiO2) and 848 K in optB88-vdW (solid SiO2), and only the favouring of that solid keeps this from counting. How much of it would form wasn't calculated. SiO leaves as fast as its vapour pressure in the model allows at 550 to 650 °C in rev-vdW-DF2; 550 to 650 °C in optB88-vdW; 425 to 475 °C in RPBE. That rate is an upper bound, and the pressure can be several powers of ten off, so any etching, onset or end of growth there is unsure. In rev-vdW-DF2 WO2Cl2's dose is over 10,000 times its vapour pressure at 50 °C, so it would probably just condense there. The model doesn't let it, so any growth there may be false. Near or below the simulated amounts of O* and Si*, DFT's layers rebuild the face or react, so their saturation is unsure, and a real face may go on reacting.", "rev-vdW-DF2": 923.0, "optB88-vdW": 923.0}, {"member": "WOCl4", "note": "None up to 923 K in rev-vdW-DF2, r²SCAN+rVV10 and optB88-vdW. The cycles already deposit from 823 K in rev-vdW-DF2 (solid SiO2) and 848 K in optB88-vdW (solid SiO2), and only the favouring of that solid keeps this from counting. How much of it would form wasn't calculated. SiO or WOCl3 leaves as fast as its vapour pressure in the model allows at 550 to 625 °C in rev-vdW-DF2; 150 and 550 to 650 °C in optB88-vdW; 425 to 450 °C in RPBE. That rate is an upper bound, and the pressure can be several powers of ten off, so any etching, onset or end of growth there is unsure. Near or below the simulated amounts of O* and Si*, DFT's layers rebuild the face or react, so their saturation is unsure, and a real face may go on reacting.", "RPBE": 898.0}, {"member": "WOF4", "note": "None up to 923 K in r²SCAN+rVV10 and RPBE. With shared crowding, none. The cycles already deposit from 823 K in rev-vdW-DF2 (solid SiO2) and 498 K in optB88-vdW (solid SiO2), and only the favouring of that solid keeps this from counting. How much of it would form wasn't calculated. SiO leaves as fast as its vapour pressure in the model allows at 550 to 600 °C in rev-vdW-DF2; 550 to 650 °C in optB88-vdW. That rate is an upper bound, and the pressure can be several powers of ten off, so any etching, onset or end of growth there is unsure. Near or below the simulated amounts of F*, O* and Si*, DFT's layers rebuild the face or react, so their saturation is unsure, and a real face may go on reacting.", "rev-vdW-DF2": 898.0, "optB88-vdW": 923.0}], "agreement": {"margin": 25.0, "all methods but RPBE": {"on_each_member's_sign": {"agree": 7, "disagree": 0}, "on_each_pair's_order": {"agree": 15, "disagree": 0, "too_close_to_tell": 6}}, "all methods": {"on_each_member's_sign": {"agree": 7, "disagree": 0}, "on_each_pair's_order": {"agree": 15, "disagree": 0, "too_close_to_tell": 6}}, "optB88-vdW against rev-vdW-DF2": {"on_each_member's_sign": {"agree": 7, "disagree": 0}, "on_each_pair's_order": {"agree": 16, "disagree": 0, "too_close_to_tell": 5}, "mean_difference": 17.9, "mean_absolute_difference_as_percent_of_the_mean_size": 2.6, "mean_absolute_difference_in_changes_between_members_as_percent_of_their_mean_size": 6.9}, "r²SCAN+rVV10 against rev-vdW-DF2": {"on_each_member's_sign": {"agree": 5, "disagree": 0}, "on_each_pair's_order": {"agree": 6, "disagree": 0, "too_close_to_tell": 4}, "mean_difference": 90.0, "mean_absolute_difference_as_percent_of_the_mean_size": 14.8, "mean_absolute_difference_in_changes_between_members_as_percent_of_their_mean_size": 127.3}, "RPBE against rev-vdW-DF2": {"on_each_member's_sign": {"agree": 2, "disagree": 0}, "on_each_pair's_order": {"agree": 0, "disagree": 0, "too_close_to_tell": 1}, "mean_difference": 300.0, "mean_absolute_difference_as_percent_of_the_mean_size": 50.2, "mean_absolute_difference_in_changes_between_members_as_percent_of_their_mean_size": null}}}, {"quantity": "the lowest temperature at which the precursor by itself goes on depositing its metal, or a carbide, nitride, oxide or phosphide of it, in K", "methods_and_checks": ["Our own mean-field simulations of thermal ALD on one face of the film, every 25 °C from 50 to 650 °C, with rate constants from plane-wave DFT: rev-vdW-DF2's structures and vibrations, and each functional's single points. Doses are 10 Pa of the precursor for 2 s and 100 Pa of each co-reactant for 10 s. optB88-vdW is close kin to rev-vdW-DF2, and RPBE has no dispersion, which can give a molecule a false barrier to landing. The model has only the film's own surface and buries free carbon only where a quantity says so, so it can miss the decomposition that ends a real window. It assumes that by-products never return, so that an uphill cycle can run, that a dose of Si or B limits itself, and that just one layer of a compound film can react in a cycle, and mixes freely. It also assumes that H and a co-reactant's own species don't crowd the precursor's, though in DFT's layers they do. Many windows rest on that, so a note gives rev-vdW-DF2's value with shared crowding where it differs. Each cycle has its own list of steps, whose choice can change a carbon-bearing precursor's growth hundreds of times, and decide whether there is any. A full layer can jam, since a step's products need their whole size in it, which can give a false lack of growth. Growth can be very sensitive to those sizes: making one residue 7% smaller cut one cycle's a hundredfold, and giving fragments that differ only in H their own sizes, in place of one, moved some onsets by over 200 K, in several functionals alike. Growth counts as the film's where it's near its composition, the precursor doesn't go on depositing with its residues, and no one foreign solid stays favoured, with over one atom a nm² of its foreign elements on the face, through all the doses (in unlimited growth, the precursor's) of the last cycle, or of most of the last ones where they swing. One usually is after some dose, so a real film may be impure. Growth doesn't count as self-limited where a longer dose of the precursor, or of a co-reactant with Al or Zn, was found to raise the deposit steeply, to several layers. All four functionals put every checked deposition from a halide, a carbonyl or RuO4 too far uphill, by about half of its enthalpy's mean size, so a lack of growth, or etching, may be false even where they agree. This model missed our pass mark against published processes (70% of each outcome right, and temperatures within 50 K, better than guessing their median and 75% in order). So did an earlier version, whose cases guided its changes. It ran at its own doses, on flat faces, and is fitted to no case, but wasn't built blind to any. Growth counted, self-limited or not, at any temperature that the paper tried, unless one foreign solid stayed favoured. The figures are rev-vdW-DF2's. Its new cases are too few for a pass. Of 6 processes that grew the metal, it grew it in 3, but all of those are just old cases with one more dose. In 6 that grew an oxide or a nitride, it grew no metal, but nothing else either. For 7 precursors, its temperatures of decomposition were a mean 219 K from the published ones (42% of the absolute temperature; +162 K with its sign), or 120 K (23%; +40 K) if their carbon can become graphite, against 85 K for guessing their median. Many of the published ones are only upper bounds, and one is disputed. On the old cases, which are no test of the changes, it grew the metal in 19 of the 24 that did (RPBE in 4, and rev-vdW-DF2 in 2 if every adsorbate crowds every other), and wrongly in 3 of the 11 that didn't. It was off by 78 K (16%; +58 K) in 18 lowest reported temperatures of growth, against 47 K for guessing, and by 267 K (50%; +255 K) in 8 of decomposition, or 126 K (24%; +37 K) with graphite, against 86 K. Temperatures outside 50 to 650 °C count as those ends, and without graphite 9 of the 15 precursors didn't decompose below 650 °C. Most of the processes that grew the metal burn the ligands of Ru, Rh or Ir, and none confirms the model's growth from a chloride, or of a silicide or an aluminide. The model also missed our pass mark on published processes for Co, Cu, Ni, Pt, W and four nitrides, with no silicide or aluminide among them. They were listed beforehand, but the model was then changed after runs on closely related cycles, and a few weren't calculated. In rev-vdW-DF2 it grew the metal in 13 of 15 that did (7 if every adsorbate crowds every other, and 4 in RPBE), though two of those were only a Cu precursor's own decomposition. The count stayed at 13 until more of nitrogen's steps were added, which made it 14, but that came after these results had been seen, so the gain is no test. It grew the metal in just 2 of 12 more that had been set aside as poorer tests. It grew a conducting nitride in 2 of 10 that did, and only from 450 °C. Of 28 that gave an oxide, another nitride or nothing, it wrongly grew the conductor in 11 (4 with that crowding), and nothing in 14. With O₂ or O₃ as the only co-reactant, all 12 processes of Co, Cu, Ni and W really gave oxides, but it gave the metal in 7. It was off by a mean 122 K (23% of the absolute temperature; +89 K with its sign) in 11 lowest reported temperatures of growth, most of all on the nitrides, against 79 K for guessing their median. In 11 temperatures of decomposition, many only bounds and none on Cu or Ni, it was off by 264 K (51%; +264 K), or 135 K (26%; +84 K) with graphite, against 66 K. Those figures count as 650 °C the 2 that didn't grow below that, and the 7 that didn't decompose (1 with graphite)."], "members": [{"member": "W((CH3)3CN)2(N(CH3)2)2", "note": "No temperature can be given in RPBE. Any metal from the precursor by itself grows at this compound face's rates, though it would soon cover the face, so such growth may be false. The precursor's carbon has no sink in the model's main runs, so any that stays shuts the face, and limits the growth by assumption. A lack of deposition by the precursor alone, or a window's upper end, is therefore no sign that it's stable. In the other limit, if its carbon can also become graphite with no barrier, which may be too easy, the precursor alone first goes on depositing at 600 °C in rev-vdW-DF2. Only bare C atoms and chains become graphite, so any other fragments can jam the face, and delay that by over 100 K. Near or below the simulated amounts of N*, DFT's layers rebuild the face or react, so their saturation is unsure, and a real face may go on reacting.", "rev-vdW-DF2": 873.0, "r²SCAN+rVV10": 873.0, "optB88-vdW": 873.0}, {"member": "W(C6H6)2", "note": "No temperature can be given in rev-vdW-DF2, r²SCAN+rVV10, optB88-vdW and RPBE. The precursor's carbon has no sink in the model's main runs, so any that stays shuts the face, and limits the growth by assumption. A lack of deposition by the precursor alone, or a window's upper end, is therefore no sign that it's stable. In the other limit, if its carbon can also become graphite with no barrier, which may be too easy, the precursor alone first goes on depositing at 650 °C in rev-vdW-DF2. Only bare C atoms and chains become graphite, so any other fragments can jam the face, and delay that by over 100 K."}, {"member": "W(CH3)6", "note": "No temperature can be given in RPBE. With shared crowding, 573 K. Any metal from the precursor by itself grows at this compound face's rates, though it would soon cover the face, so such growth may be false. The precursor's carbon has no sink in the model's main runs, so any that stays shuts the face, and limits the growth by assumption. A lack of deposition by the precursor alone, or a window's upper end, is therefore no sign that it's stable. In the other limit, if its carbon can also become graphite with no barrier, which may be too easy, the precursor alone first goes on depositing at 275 °C in rev-vdW-DF2. Only bare C atoms and chains become graphite, so any other fragments can jam the face, and delay that by over 100 K. Near or below the simulated amounts of CHC*, DFT's layers rebuild the face or react, so their saturation is unsure, and a real face may go on reacting.", "rev-vdW-DF2": 548.0, "r²SCAN+rVV10": 523.0, "optB88-vdW": 573.0}, {"member": "W(CO)6", "note": "No temperature can be given in RPBE. Any metal from the precursor by itself grows at this compound face's rates, though it would soon cover the face, so such growth may be false. The precursor's carbon has no sink in the model's main runs, so any that stays shuts the face, and limits the growth by assumption. A lack of deposition by the precursor alone, or a window's upper end, is therefore no sign that it's stable. In the other limit, if its carbon can also become graphite with no barrier, which may be too easy, the precursor alone first goes on depositing at 250 °C in rev-vdW-DF2. Only bare C atoms and chains become graphite, so any other fragments can jam the face, and delay that by over 100 K.", "rev-vdW-DF2": 523.0, "r²SCAN+rVV10": 573.0, "optB88-vdW": 523.0}, {"member": "WBr5", "note": "None up to 923 K in r²SCAN+rVV10 and optB88-vdW. Any metal from the precursor by itself grows at this compound face's rates, though it would soon cover the face, so such growth may be false. WBr4 (which is assumed to be as volatile as WCl4) leaves as fast as its vapour pressure in the model allows at 150 °C in rev-vdW-DF2; 200 °C in optB88-vdW. That rate is an upper bound, and the pressure can be several powers of ten off, so any etching, onset or end of growth there is unsure. Near or below the simulated amounts of Br*, DFT's layers rebuild the face or react, so their saturation is unsure, and a real face may go on reacting.", "rev-vdW-DF2": 923.0, "RPBE": 623.0}, {"member": "WCl5", "note": "None up to 923 K in rev-vdW-DF2, r²SCAN+rVV10, optB88-vdW and RPBE. WCl4 leaves as fast as its vapour pressure in the model allows at 125 °C in rev-vdW-DF2; 75 °C in r²SCAN+rVV10. That rate is an upper bound, and the pressure can be several powers of ten off, so any etching, onset or end of growth there is unsure. Near or below the simulated amounts of Cl*, DFT's layers rebuild the face or react, so their saturation is unsure, and a real face may go on reacting."}, {"member": "WCl6", "note": "None up to 923 K in rev-vdW-DF2, r²SCAN+rVV10, optB88-vdW and RPBE. Near or below the simulated amounts of Cl*, DFT's layers rebuild the face or react, so their saturation is unsure, and a real face may go on reacting."}, {"member": "WF6", "note": "None up to 923 K in rev-vdW-DF2, r²SCAN+rVV10, optB88-vdW and RPBE. Near or below the simulated amounts of F*, DFT's layers rebuild the face or react, so their saturation is unsure, and a real face may go on reacting."}, {"member": "WO2Cl2", "note": "None up to 923 K in rev-vdW-DF2, r²SCAN+rVV10, optB88-vdW and RPBE. SiO leaves as fast as its vapour pressure in the model allows at 550 °C in rev-vdW-DF2; 425 °C in RPBE. That rate is an upper bound, and the pressure can be several powers of ten off, so any etching, onset or end of growth there is unsure. In rev-vdW-DF2 WO2Cl2's dose is over 10,000 times its vapour pressure at 50 °C, so it would probably just condense there. The model doesn't let it, so any growth there may be false. Near or below the simulated amounts of O*, DFT's layers rebuild the face or react, so their saturation is unsure, and a real face may go on reacting."}, {"member": "WOCl4", "note": "None up to 923 K in rev-vdW-DF2, r²SCAN+rVV10, optB88-vdW and RPBE. WOCl3 leaves as fast as its vapour pressure in the model allows at 150 °C in optB88-vdW. That rate is an upper bound, and the pressure can be several powers of ten off, so any etching, onset or end of growth there is unsure. Near or below the simulated amounts of O*, DFT's layers rebuild the face or react, so their saturation is unsure, and a real face may go on reacting."}, {"member": "WOF4", "note": "None up to 923 K in rev-vdW-DF2, r²SCAN+rVV10, optB88-vdW and RPBE. Near or below the simulated amounts of F* and O*, DFT's layers rebuild the face or react, so their saturation is unsure, and a real face may go on reacting."}], "agreement": {"margin": 25.0, "all methods but RPBE": {"on_each_member's_sign": {"agree": 3, "disagree": 0}, "on_each_pair's_order": {"agree": 2, "disagree": 1}}, "all methods": {"on_each_member's_sign": {"agree": 4, "disagree": 0}, "on_each_pair's_order": {"agree": 2, "disagree": 1}}, "r²SCAN+rVV10 against rev-vdW-DF2": {"on_each_member's_sign": {"agree": 3, "disagree": 0}, "on_each_pair's_order": {"agree": 2, "disagree": 0, "too_close_to_tell": 1}, "mean_difference": 8.33, "mean_absolute_difference_as_percent_of_the_mean_size": 3.9, "mean_absolute_difference_in_changes_between_members_as_percent_of_their_mean_size": 21.4}, "optB88-vdW against rev-vdW-DF2": {"on_each_member's_sign": {"agree": 3, "disagree": 0}, "on_each_pair's_order": {"agree": 2, "disagree": 0, "too_close_to_tell": 1}, "mean_difference": 8.33, "mean_absolute_difference_as_percent_of_the_mean_size": 1.3, "mean_absolute_difference_in_changes_between_members_as_percent_of_their_mean_size": 7.1}}}, {"quantity": "the lowest temperature at which one dose of the precursor by itself leaves a C atom a nm² in broken ligands, in K", "methods_and_checks": ["Our own mean-field simulations of thermal ALD on one face of the film, every 25 °C from 50 to 650 °C, with rate constants from plane-wave DFT: rev-vdW-DF2's structures and vibrations, and each functional's single points. Doses are 10 Pa of the precursor for 2 s and 100 Pa of each co-reactant for 10 s. optB88-vdW is close kin to rev-vdW-DF2, and RPBE has no dispersion, which can give a molecule a false barrier to landing. The model has only the film's own surface and buries free carbon only where a quantity says so, so it can miss the decomposition that ends a real window. It assumes that by-products never return, so that an uphill cycle can run, that a dose of Si or B limits itself, and that just one layer of a compound film can react in a cycle, and mixes freely. It also assumes that H and a co-reactant's own species don't crowd the precursor's, though in DFT's layers they do. Many windows rest on that, so a note gives rev-vdW-DF2's value with shared crowding where it differs. Each cycle has its own list of steps, whose choice can change a carbon-bearing precursor's growth hundreds of times, and decide whether there is any. A full layer can jam, since a step's products need their whole size in it, which can give a false lack of growth. Growth can be very sensitive to those sizes: making one residue 7% smaller cut one cycle's a hundredfold, and giving fragments that differ only in H their own sizes, in place of one, moved some onsets by over 200 K, in several functionals alike. Growth counts as the film's where it's near its composition, the precursor doesn't go on depositing with its residues, and no one foreign solid stays favoured, with over one atom a nm² of its foreign elements on the face, through all the doses (in unlimited growth, the precursor's) of the last cycle, or of most of the last ones where they swing. One usually is after some dose, so a real film may be impure. Growth doesn't count as self-limited where a longer dose of the precursor, or of a co-reactant with Al or Zn, was found to raise the deposit steeply, to several layers. All four functionals put every checked deposition from a halide, a carbonyl or RuO4 too far uphill, by about half of its enthalpy's mean size, so a lack of growth, or etching, may be false even where they agree. This model missed our pass mark against published processes (70% of each outcome right, and temperatures within 50 K, better than guessing their median and 75% in order). So did an earlier version, whose cases guided its changes. It ran at its own doses, on flat faces, and is fitted to no case, but wasn't built blind to any. Growth counted, self-limited or not, at any temperature that the paper tried, unless one foreign solid stayed favoured. The figures are rev-vdW-DF2's. Its new cases are too few for a pass. Of 6 processes that grew the metal, it grew it in 3, but all of those are just old cases with one more dose. In 6 that grew an oxide or a nitride, it grew no metal, but nothing else either. For 7 precursors, its temperatures of decomposition were a mean 219 K from the published ones (42% of the absolute temperature; +162 K with its sign), or 120 K (23%; +40 K) if their carbon can become graphite, against 85 K for guessing their median. Many of the published ones are only upper bounds, and one is disputed. On the old cases, which are no test of the changes, it grew the metal in 19 of the 24 that did (RPBE in 4, and rev-vdW-DF2 in 2 if every adsorbate crowds every other), and wrongly in 3 of the 11 that didn't. It was off by 78 K (16%; +58 K) in 18 lowest reported temperatures of growth, against 47 K for guessing, and by 267 K (50%; +255 K) in 8 of decomposition, or 126 K (24%; +37 K) with graphite, against 86 K. Temperatures outside 50 to 650 °C count as those ends, and without graphite 9 of the 15 precursors didn't decompose below 650 °C. Most of the processes that grew the metal burn the ligands of Ru, Rh or Ir, and none confirms the model's growth from a chloride, or of a silicide or an aluminide. The model also missed our pass mark on published processes for Co, Cu, Ni, Pt, W and four nitrides, with no silicide or aluminide among them. They were listed beforehand, but the model was then changed after runs on closely related cycles, and a few weren't calculated. In rev-vdW-DF2 it grew the metal in 13 of 15 that did (7 if every adsorbate crowds every other, and 4 in RPBE), though two of those were only a Cu precursor's own decomposition. The count stayed at 13 until more of nitrogen's steps were added, which made it 14, but that came after these results had been seen, so the gain is no test. It grew the metal in just 2 of 12 more that had been set aside as poorer tests. It grew a conducting nitride in 2 of 10 that did, and only from 450 °C. Of 28 that gave an oxide, another nitride or nothing, it wrongly grew the conductor in 11 (4 with that crowding), and nothing in 14. With O₂ or O₃ as the only co-reactant, all 12 processes of Co, Cu, Ni and W really gave oxides, but it gave the metal in 7. It was off by a mean 122 K (23% of the absolute temperature; +89 K with its sign) in 11 lowest reported temperatures of growth, most of all on the nitrides, against 79 K for guessing their median. In 11 temperatures of decomposition, many only bounds and none on Cu or Ni, it was off by 264 K (51%; +264 K), or 135 K (26%; +84 K) with graphite, against 66 K. Those figures count as 650 °C the 2 that didn't grow below that, and the 7 that didn't decompose (1 with graphite)."], "members": [{"member": "W((CH3)3CN)2(N(CH3)2)2", "note": "None up to 923 K in RPBE. Perhaps lower in optB88-vdW. With shared crowding, 473 K. Any metal from the precursor by itself grows at this compound face's rates, though it would soon cover the face, so such growth may be false. The precursor's carbon has no sink in the model's main runs, so any that stays shuts the face, and limits the growth by assumption. A lack of deposition by the precursor alone, or a window's upper end, is therefore no sign that it's stable. In the other limit, if its carbon can also become graphite with no barrier, which may be too easy, the precursor alone first goes on depositing at 600 °C in rev-vdW-DF2. Only bare C atoms and chains become graphite, so any other fragments can jam the face, and delay that by over 100 K. Near or below the simulated amounts of N*, DFT's layers rebuild the face or react, so their saturation is unsure, and a real face may go on reacting.", "rev-vdW-DF2": 498.0, "r²SCAN+rVV10": 423.0, "optB88-vdW": 323.0}, {"member": "W(C6H6)2", "note": "None up to 923 K in RPBE. Perhaps lower in rev-vdW-DF2, r²SCAN+rVV10 and optB88-vdW. The precursor's carbon has no sink in the model's main runs, so any that stays shuts the face, and limits the growth by assumption. A lack of deposition by the precursor alone, or a window's upper end, is therefore no sign that it's stable. In the other limit, if its carbon can also become graphite with no barrier, which may be too easy, the precursor alone first goes on depositing at 650 °C in rev-vdW-DF2. Only bare C atoms and chains become graphite, so any other fragments can jam the face, and delay that by over 100 K.", "rev-vdW-DF2": 323.0, "r²SCAN+rVV10": 323.0, "optB88-vdW": 323.0}, {"member": "W(CH3)6", "note": "None up to 923 K in RPBE. With shared crowding, 673 K. Any metal from the precursor by itself grows at this compound face's rates, though it would soon cover the face, so such growth may be false. The precursor's carbon has no sink in the model's main runs, so any that stays shuts the face, and limits the growth by assumption. A lack of deposition by the precursor alone, or a window's upper end, is therefore no sign that it's stable. In the other limit, if its carbon can also become graphite with no barrier, which may be too easy, the precursor alone first goes on depositing at 275 °C in rev-vdW-DF2. Only bare C atoms and chains become graphite, so any other fragments can jam the face, and delay that by over 100 K. Near or below the simulated amounts of CHC*, DFT's layers rebuild the face or react, so their saturation is unsure, and a real face may go on reacting.", "rev-vdW-DF2": 473.0, "r²SCAN+rVV10": 473.0, "optB88-vdW": 498.0}, {"member": "W(CO)6", "note": "None up to 923 K in rev-vdW-DF2, r²SCAN+rVV10, optB88-vdW and RPBE. Any metal from the precursor by itself grows at this compound face's rates, though it would soon cover the face, so such growth may be false. The precursor's carbon has no sink in the model's main runs, so any that stays shuts the face, and limits the growth by assumption. A lack of deposition by the precursor alone, or a window's upper end, is therefore no sign that it's stable. In the other limit, if its carbon can also become graphite with no barrier, which may be too easy, the precursor alone first goes on depositing at 250 °C in rev-vdW-DF2. Only bare C atoms and chains become graphite, so any other fragments can jam the face, and delay that by over 100 K."}], "agreement": {"margin": 25.0, "all methods": {"on_each_member's_sign": {"agree": 3, "disagree": 0}, "on_each_pair's_order": {"agree": 1, "disagree": 0, "too_close_to_tell": 2}}, "r²SCAN+rVV10 against rev-vdW-DF2": {"on_each_member's_sign": {"agree": 3, "disagree": 0}, "on_each_pair's_order": {"agree": 2, "disagree": 0, "too_close_to_tell": 1}, "mean_difference": -25.0, "mean_absolute_difference_as_percent_of_the_mean_size": 5.8, "mean_absolute_difference_in_changes_between_members_as_percent_of_their_mean_size": 42.9}, "optB88-vdW against rev-vdW-DF2": {"on_each_member's_sign": {"agree": 3, "disagree": 0}, "on_each_pair's_order": {"agree": 1, "disagree": 0, "too_close_to_tell": 2}, "mean_difference": -50.0, "mean_absolute_difference_as_percent_of_the_mean_size": 15.5, "mean_absolute_difference_in_changes_between_members_as_percent_of_their_mean_size": 114.3}}}, {"quantity": "the lowest temperature at which the precursor by itself goes on depositing if its carbon can also become graphite with no barrier, in K", "methods_and_checks": ["Our own mean-field simulations of thermal ALD on one face of the film, every 25 °C from 50 to 650 °C, with rate constants from plane-wave DFT: rev-vdW-DF2's structures and vibrations, and each functional's single points. Doses are 10 Pa of the precursor for 2 s and 100 Pa of each co-reactant for 10 s. optB88-vdW is close kin to rev-vdW-DF2, and RPBE has no dispersion, which can give a molecule a false barrier to landing. The model has only the film's own surface and buries free carbon only where a quantity says so, so it can miss the decomposition that ends a real window. It assumes that by-products never return, so that an uphill cycle can run, that a dose of Si or B limits itself, and that just one layer of a compound film can react in a cycle, and mixes freely. It also assumes that H and a co-reactant's own species don't crowd the precursor's, though in DFT's layers they do. Many windows rest on that, so a note gives rev-vdW-DF2's value with shared crowding where it differs. Each cycle has its own list of steps, whose choice can change a carbon-bearing precursor's growth hundreds of times, and decide whether there is any. A full layer can jam, since a step's products need their whole size in it, which can give a false lack of growth. Growth can be very sensitive to those sizes: making one residue 7% smaller cut one cycle's a hundredfold, and giving fragments that differ only in H their own sizes, in place of one, moved some onsets by over 200 K, in several functionals alike. Growth counts as the film's where it's near its composition, the precursor doesn't go on depositing with its residues, and no one foreign solid stays favoured, with over one atom a nm² of its foreign elements on the face, through all the doses (in unlimited growth, the precursor's) of the last cycle, or of most of the last ones where they swing. One usually is after some dose, so a real film may be impure. Growth doesn't count as self-limited where a longer dose of the precursor, or of a co-reactant with Al or Zn, was found to raise the deposit steeply, to several layers. All four functionals put every checked deposition from a halide, a carbonyl or RuO4 too far uphill, by about half of its enthalpy's mean size, so a lack of growth, or etching, may be false even where they agree. This model missed our pass mark against published processes (70% of each outcome right, and temperatures within 50 K, better than guessing their median and 75% in order). So did an earlier version, whose cases guided its changes. It ran at its own doses, on flat faces, and is fitted to no case, but wasn't built blind to any. Growth counted, self-limited or not, at any temperature that the paper tried, unless one foreign solid stayed favoured. The figures are rev-vdW-DF2's. Its new cases are too few for a pass. Of 6 processes that grew the metal, it grew it in 3, but all of those are just old cases with one more dose. In 6 that grew an oxide or a nitride, it grew no metal, but nothing else either. For 7 precursors, its temperatures of decomposition were a mean 219 K from the published ones (42% of the absolute temperature; +162 K with its sign), or 120 K (23%; +40 K) if their carbon can become graphite, against 85 K for guessing their median. Many of the published ones are only upper bounds, and one is disputed. On the old cases, which are no test of the changes, it grew the metal in 19 of the 24 that did (RPBE in 4, and rev-vdW-DF2 in 2 if every adsorbate crowds every other), and wrongly in 3 of the 11 that didn't. It was off by 78 K (16%; +58 K) in 18 lowest reported temperatures of growth, against 47 K for guessing, and by 267 K (50%; +255 K) in 8 of decomposition, or 126 K (24%; +37 K) with graphite, against 86 K. Temperatures outside 50 to 650 °C count as those ends, and without graphite 9 of the 15 precursors didn't decompose below 650 °C. Most of the processes that grew the metal burn the ligands of Ru, Rh or Ir, and none confirms the model's growth from a chloride, or of a silicide or an aluminide. The model also missed our pass mark on published processes for Co, Cu, Ni, Pt, W and four nitrides, with no silicide or aluminide among them. They were listed beforehand, but the model was then changed after runs on closely related cycles, and a few weren't calculated. In rev-vdW-DF2 it grew the metal in 13 of 15 that did (7 if every adsorbate crowds every other, and 4 in RPBE), though two of those were only a Cu precursor's own decomposition. The count stayed at 13 until more of nitrogen's steps were added, which made it 14, but that came after these results had been seen, so the gain is no test. It grew the metal in just 2 of 12 more that had been set aside as poorer tests. It grew a conducting nitride in 2 of 10 that did, and only from 450 °C. Of 28 that gave an oxide, another nitride or nothing, it wrongly grew the conductor in 11 (4 with that crowding), and nothing in 14. With O₂ or O₃ as the only co-reactant, all 12 processes of Co, Cu, Ni and W really gave oxides, but it gave the metal in 7. It was off by a mean 122 K (23% of the absolute temperature; +89 K with its sign) in 11 lowest reported temperatures of growth, most of all on the nitrides, against 79 K for guessing their median. In 11 temperatures of decomposition, many only bounds and none on Cu or Ni, it was off by 264 K (51%; +264 K), or 135 K (26%; +84 K) with graphite, against 66 K. Those figures count as 650 °C the 2 that didn't grow below that, and the 7 that didn't decompose (1 with graphite)."], "members": [{"member": "W((CH3)3CN)2(N(CH3)2)2", "note": "No temperature can be given in RPBE. Any metal from the precursor by itself grows at this compound face's rates, though it would soon cover the face, so such growth may be false. The precursor's carbon has no sink in the model's main runs, so any that stays shuts the face, and limits the growth by assumption. A lack of deposition by the precursor alone, or a window's upper end, is therefore no sign that it's stable. In the other limit, if its carbon can also become graphite with no barrier, which may be too easy, the precursor alone first goes on depositing at 600 °C in rev-vdW-DF2. Only bare C atoms and chains become graphite, so any other fragments can jam the face, and delay that by over 100 K. Near or below the simulated amounts of N*, DFT's layers rebuild the face or react, so their saturation is unsure, and a real face may go on reacting.", "rev-vdW-DF2": 873.0, "r²SCAN+rVV10": 873.0, "optB88-vdW": 873.0}, {"member": "W(C6H6)2", "note": "No temperature can be given in r²SCAN+rVV10, optB88-vdW and RPBE. The precursor's carbon has no sink in the model's main runs, so any that stays shuts the face, and limits the growth by assumption. A lack of deposition by the precursor alone, or a window's upper end, is therefore no sign that it's stable. In the other limit, if its carbon can also become graphite with no barrier, which may be too easy, the precursor alone first goes on depositing at 650 °C in rev-vdW-DF2. Only bare C atoms and chains become graphite, so any other fragments can jam the face, and delay that by over 100 K.", "rev-vdW-DF2": 923.0}, {"member": "W(CH3)6", "note": "No temperature can be given in RPBE. With shared crowding, 573 K. Any metal from the precursor by itself grows at this compound face's rates, though it would soon cover the face, so such growth may be false. The precursor's carbon has no sink in the model's main runs, so any that stays shuts the face, and limits the growth by assumption. A lack of deposition by the precursor alone, or a window's upper end, is therefore no sign that it's stable. In the other limit, if its carbon can also become graphite with no barrier, which may be too easy, the precursor alone first goes on depositing at 275 °C in rev-vdW-DF2. Only bare C atoms and chains become graphite, so any other fragments can jam the face, and delay that by over 100 K. Near or below the simulated amounts of CHC*, DFT's layers rebuild the face or react, so their saturation is unsure, and a real face may go on reacting.", "rev-vdW-DF2": 548.0, "r²SCAN+rVV10": 523.0, "optB88-vdW": 573.0}, {"member": "W(CO)6", "note": "No temperature can be given in RPBE. Any metal from the precursor by itself grows at this compound face's rates, though it would soon cover the face, so such growth may be false. The precursor's carbon has no sink in the model's main runs, so any that stays shuts the face, and limits the growth by assumption. A lack of deposition by the precursor alone, or a window's upper end, is therefore no sign that it's stable. In the other limit, if its carbon can also become graphite with no barrier, which may be too easy, the precursor alone first goes on depositing at 250 °C in rev-vdW-DF2. Only bare C atoms and chains become graphite, so any other fragments can jam the face, and delay that by over 100 K.", "rev-vdW-DF2": 523.0, "r²SCAN+rVV10": 573.0, "optB88-vdW": 523.0}], "agreement": {"margin": 25.0, "all methods": {"on_each_member's_sign": {"agree": 3, "disagree": 0}, "on_each_pair's_order": {"agree": 2, "disagree": 1}}, "r²SCAN+rVV10 against rev-vdW-DF2": {"on_each_member's_sign": {"agree": 3, "disagree": 0}, "on_each_pair's_order": {"agree": 2, "disagree": 0, "too_close_to_tell": 1}, "mean_difference": 8.33, "mean_absolute_difference_as_percent_of_the_mean_size": 3.9, "mean_absolute_difference_in_changes_between_members_as_percent_of_their_mean_size": 21.4}, "optB88-vdW against rev-vdW-DF2": {"on_each_member's_sign": {"agree": 3, "disagree": 0}, "on_each_pair's_order": {"agree": 2, "disagree": 0, "too_close_to_tell": 1}, "mean_difference": 8.33, "mean_absolute_difference_as_percent_of_the_mean_size": 1.3, "mean_absolute_difference_in_changes_between_members_as_percent_of_their_mean_size": 7.1}}}, {"quantity": "the width of the film's window of self-limited growth up to 400 °C, in K (25 for each temperature in it)", "methods_and_checks": ["Our own mean-field simulations of thermal ALD on one face of the film, every 25 °C from 50 to 650 °C, with rate constants from plane-wave DFT: rev-vdW-DF2's structures and vibrations, and each functional's single points. Doses are 10 Pa of the precursor for 2 s and 100 Pa of each co-reactant for 10 s. optB88-vdW is close kin to rev-vdW-DF2, and RPBE has no dispersion, which can give a molecule a false barrier to landing. The model has only the film's own surface and buries free carbon only where a quantity says so, so it can miss the decomposition that ends a real window. It assumes that by-products never return, so that an uphill cycle can run, that a dose of Si or B limits itself, and that just one layer of a compound film can react in a cycle, and mixes freely. It also assumes that H and a co-reactant's own species don't crowd the precursor's, though in DFT's layers they do. Many windows rest on that, so a note gives rev-vdW-DF2's value with shared crowding where it differs. Each cycle has its own list of steps, whose choice can change a carbon-bearing precursor's growth hundreds of times, and decide whether there is any. A full layer can jam, since a step's products need their whole size in it, which can give a false lack of growth. Growth can be very sensitive to those sizes: making one residue 7% smaller cut one cycle's a hundredfold, and giving fragments that differ only in H their own sizes, in place of one, moved some onsets by over 200 K, in several functionals alike. Growth counts as the film's where it's near its composition, the precursor doesn't go on depositing with its residues, and no one foreign solid stays favoured, with over one atom a nm² of its foreign elements on the face, through all the doses (in unlimited growth, the precursor's) of the last cycle, or of most of the last ones where they swing. One usually is after some dose, so a real film may be impure. Growth doesn't count as self-limited where a longer dose of the precursor, or of a co-reactant with Al or Zn, was found to raise the deposit steeply, to several layers. All four functionals put every checked deposition from a halide, a carbonyl or RuO4 too far uphill, by about half of its enthalpy's mean size, so a lack of growth, or etching, may be false even where they agree. This model missed our pass mark against published processes (70% of each outcome right, and temperatures within 50 K, better than guessing their median and 75% in order). So did an earlier version, whose cases guided its changes. It ran at its own doses, on flat faces, and is fitted to no case, but wasn't built blind to any. Growth counted, self-limited or not, at any temperature that the paper tried, unless one foreign solid stayed favoured. The figures are rev-vdW-DF2's. Its new cases are too few for a pass. Of 6 processes that grew the metal, it grew it in 3, but all of those are just old cases with one more dose. In 6 that grew an oxide or a nitride, it grew no metal, but nothing else either. For 7 precursors, its temperatures of decomposition were a mean 219 K from the published ones (42% of the absolute temperature; +162 K with its sign), or 120 K (23%; +40 K) if their carbon can become graphite, against 85 K for guessing their median. Many of the published ones are only upper bounds, and one is disputed. On the old cases, which are no test of the changes, it grew the metal in 19 of the 24 that did (RPBE in 4, and rev-vdW-DF2 in 2 if every adsorbate crowds every other), and wrongly in 3 of the 11 that didn't. It was off by 78 K (16%; +58 K) in 18 lowest reported temperatures of growth, against 47 K for guessing, and by 267 K (50%; +255 K) in 8 of decomposition, or 126 K (24%; +37 K) with graphite, against 86 K. Temperatures outside 50 to 650 °C count as those ends, and without graphite 9 of the 15 precursors didn't decompose below 650 °C. Most of the processes that grew the metal burn the ligands of Ru, Rh or Ir, and none confirms the model's growth from a chloride, or of a silicide or an aluminide. The model also missed our pass mark on published processes for Co, Cu, Ni, Pt, W and four nitrides, with no silicide or aluminide among them. They were listed beforehand, but the model was then changed after runs on closely related cycles, and a few weren't calculated. In rev-vdW-DF2 it grew the metal in 13 of 15 that did (7 if every adsorbate crowds every other, and 4 in RPBE), though two of those were only a Cu precursor's own decomposition. The count stayed at 13 until more of nitrogen's steps were added, which made it 14, but that came after these results had been seen, so the gain is no test. It grew the metal in just 2 of 12 more that had been set aside as poorer tests. It grew a conducting nitride in 2 of 10 that did, and only from 450 °C. Of 28 that gave an oxide, another nitride or nothing, it wrongly grew the conductor in 11 (4 with that crowding), and nothing in 14. With O₂ or O₃ as the only co-reactant, all 12 processes of Co, Cu, Ni and W really gave oxides, but it gave the metal in 7. It was off by a mean 122 K (23% of the absolute temperature; +89 K with its sign) in 11 lowest reported temperatures of growth, most of all on the nitrides, against 79 K for guessing their median. In 11 temperatures of decomposition, many only bounds and none on Cu or Ni, it was off by 264 K (51%; +264 K), or 135 K (26%; +84 K) with graphite, against 66 K. Those figures count as 650 °C the 2 that didn't grow below that, and the 7 that didn't decompose (1 with graphite)."], "members": [{"member": "W((CH3)3CN)2(N(CH3)2)2", "note": "Any metal from the precursor by itself grows at this compound face's rates, though it would soon cover the face, so such growth may be false. The precursor's carbon has no sink in the model's main runs, so any that stays shuts the face, and limits the growth by assumption. A lack of deposition by the precursor alone, or a window's upper end, is therefore no sign that it's stable. In the other limit, if its carbon can also become graphite with no barrier, which may be too easy, the precursor alone first goes on depositing at 600 °C in rev-vdW-DF2. Only bare C atoms and chains become graphite, so any other fragments can jam the face, and delay that by over 100 K. Near or below the simulated amounts of N* and Si*, DFT's layers rebuild the face or react, so their saturation is unsure, and a real face may go on reacting.", "rev-vdW-DF2": 0.0, "r²SCAN+rVV10": 0.0, "optB88-vdW": 0.0, "RPBE": 0.0}, {"member": "W(C6H6)2", "note": "The precursor's carbon has no sink in the model's main runs, so any that stays shuts the face, and limits the growth by assumption. A lack of deposition by the precursor alone, or a window's upper end, is therefore no sign that it's stable. In the other limit, if its carbon can also become graphite with no barrier, which may be too easy, the precursor alone first goes on depositing at 650 °C in rev-vdW-DF2. Only bare C atoms and chains become graphite, so any other fragments can jam the face, and delay that by over 100 K. Near or below the simulated amounts of Si*, DFT's layers rebuild the face or react, so their saturation is unsure, and a real face may go on reacting.", "rev-vdW-DF2": 0.0, "r²SCAN+rVV10": 0.0, "optB88-vdW": 0.0, "RPBE": 0.0}, {"member": "W(CH3)6", "note": "Any metal from the precursor by itself grows at this compound face's rates, though it would soon cover the face, so such growth may be false. The precursor's carbon has no sink in the model's main runs, so any that stays shuts the face, and limits the growth by assumption. A lack of deposition by the precursor alone, or a window's upper end, is therefore no sign that it's stable. In the other limit, if its carbon can also become graphite with no barrier, which may be too easy, the precursor alone first goes on depositing at 275 °C in rev-vdW-DF2. Only bare C atoms and chains become graphite, so any other fragments can jam the face, and delay that by over 100 K. Near or below the simulated amounts of CHC* and Si*, DFT's layers rebuild the face or react, so their saturation is unsure, and a real face may go on reacting.", "rev-vdW-DF2": 0.0, "r²SCAN+rVV10": 0.0, "optB88-vdW": 0.0, "RPBE": 0.0}, {"member": "W(CO)6", "note": "Any metal from the precursor by itself grows at this compound face's rates, though it would soon cover the face, so such growth may be false. The precursor's carbon has no sink in the model's main runs, so any that stays shuts the face, and limits the growth by assumption. A lack of deposition by the precursor alone, or a window's upper end, is therefore no sign that it's stable. In the other limit, if its carbon can also become graphite with no barrier, which may be too easy, the precursor alone first goes on depositing at 250 °C in rev-vdW-DF2. Only bare C atoms and chains become graphite, so any other fragments can jam the face, and delay that by over 100 K. Near or below the simulated amounts of Si*, DFT's layers rebuild the face or react, so their saturation is unsure, and a real face may go on reacting.", "rev-vdW-DF2": 0.0, "r²SCAN+rVV10": 0.0, "optB88-vdW": 0.0, "RPBE": 0.0}, {"member": "WBr5", "note": "With shared crowding, 0 K. Any metal from the precursor by itself grows at this compound face's rates, though it would soon cover the face, so such growth may be false. WBr4 (which is assumed to be as volatile as WCl4) leaves as fast as its vapour pressure in the model allows at 150 °C in rev-vdW-DF2; 200 °C in optB88-vdW. That rate is an upper bound, and the pressure can be several powers of ten off, so any etching, onset or end of growth there is unsure. Whether the film grows up to 400 °C in rev-vdW-DF2 is reversed if a metal atom can join or leave the film with one halogen, as at a kink. In rev-vdW-DF2 at 275 to 400 °C a dose converts or removes nearly all of the main solid in the one layer within reach, so with a deeper reach it might go on. Near or below the simulated amounts of Br* and Si*, DFT's layers rebuild the face or react, so their saturation is unsure, and a real face may go on reacting.", "rev-vdW-DF2": 150.0, "optB88-vdW": 100.0, "RPBE": 0.0}, {"member": "WCl5", "note": "With shared crowding, 0 K. At 375 °C rev-vdW-DF2 favours solid WCl3 after WCl5, by 0.11 eV an atom. The model keeps such atoms on top, for another dose to remove, so a real film may be less pure, or that solid. WCl4 leaves as fast as its vapour pressure in the model allows at 125 to 150 °C in rev-vdW-DF2; 75 °C in r²SCAN+rVV10; 175 °C in optB88-vdW. That rate is an upper bound, and the pressure can be several powers of ten off, so any etching, onset or end of growth there is unsure. Up to 400 °C the film is etched as WCl4 in only some functionals (375 to 400 °C in RPBE), so that may be their error. Whether the film grows up to 400 °C in rev-vdW-DF2 is reversed if a metal atom can join or leave the film with one halogen, as at a kink. In rev-vdW-DF2 at 275 to 400 °C a dose converts or removes nearly all of the main solid in the one layer within reach, so with a deeper reach it might go on. Near or below the simulated amounts of Cl* and Si*, DFT's layers rebuild the face or react, so their saturation is unsure, and a real face may go on reacting.", "rev-vdW-DF2": 100.0, "r²SCAN+rVV10": 25.0, "optB88-vdW": 100.0, "RPBE": 0.0}, {"member": "WCl6", "note": "With shared crowding, 0 K. At 375 °C rev-vdW-DF2 favours solid WCl3 after WCl6, by 0.11 eV an atom. The model keeps such atoms on top, for another dose to remove, so a real film may be less pure, or that solid. Up to 400 °C the film is etched as WCl5 in only some functionals (325 °C in RPBE), so that may be their error. Up to 400 °C the film is etched as WCl4 in only some functionals (350 to 400 °C in RPBE), so that may be their error. Whether the film grows up to 400 °C in rev-vdW-DF2 is reversed if a metal atom can join or leave the film with one halogen, as at a kink. In rev-vdW-DF2 at 250 to 400 °C a dose converts or removes nearly all of the main solid in the one layer within reach, so with a deeper reach it might go on. Near or below the simulated amounts of Cl* and Si*, DFT's layers rebuild the face or react, so their saturation is unsure, and a real face may go on reacting.", "r²SCAN+rVV10": 0.0, "optB88-vdW": 50.0, "RPBE": 0.0}, {"member": "WF6", "note": "With shared crowding, 0 K. At 275 °C in rev-vdW-DF2 the cycles don't settle, but swing, and their mean is given. Such swings need the model's uniform layer, and may not be real. In rev-vdW-DF2 at 300 to 400 °C a dose converts or removes nearly all of the main solid in the one layer within reach, so with a deeper reach it might go on. Near or below the simulated amounts of F* and Si*, DFT's layers rebuild the face or react, so their saturation is unsure, and a real face may go on reacting.", "rev-vdW-DF2": 100.0, "RPBE": 0.0}, {"member": "WO2Cl2", "note": "SiO leaves as fast as its vapour pressure in the model allows at 550 to 650 °C in rev-vdW-DF2; 550 to 650 °C in optB88-vdW; 425 to 475 °C in RPBE. That rate is an upper bound, and the pressure can be several powers of ten off, so any etching, onset or end of growth there is unsure. In rev-vdW-DF2 WO2Cl2's dose is over 10,000 times its vapour pressure at 50 °C, so it would probably just condense there. The model doesn't let it, so any growth there may be false. Near or below the simulated amounts of O* and Si*, DFT's layers rebuild the face or react, so their saturation is unsure, and a real face may go on reacting.", "rev-vdW-DF2": 0.0, "r²SCAN+rVV10": 0.0, "optB88-vdW": 0.0, "RPBE": 0.0}, {"member": "WOCl4", "note": "SiO or WOCl3 leaves as fast as its vapour pressure in the model allows at 550 to 625 °C in rev-vdW-DF2; 150 and 550 to 650 °C in optB88-vdW; 425 to 450 °C in RPBE. That rate is an upper bound, and the pressure can be several powers of ten off, so any etching, onset or end of growth there is unsure. Near or below the simulated amounts of O* and Si*, DFT's layers rebuild the face or react, so their saturation is unsure, and a real face may go on reacting.", "rev-vdW-DF2": 0.0, "r²SCAN+rVV10": 0.0, "optB88-vdW": 0.0, "RPBE": 0.0}, {"member": "WOF4", "note": "SiO leaves as fast as its vapour pressure in the model allows at 550 to 600 °C in rev-vdW-DF2; 550 to 650 °C in optB88-vdW. That rate is an upper bound, and the pressure can be several powers of ten off, so any etching, onset or end of growth there is unsure. Near or below the simulated amounts of F*, O* and Si*, DFT's layers rebuild the face or react, so their saturation is unsure, and a real face may go on reacting.", "rev-vdW-DF2": 0.0, "r²SCAN+rVV10": 0.0, "optB88-vdW": 0.0, "RPBE": 0.0}]}]}